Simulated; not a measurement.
{"formula": "GdYS3", "space_group": "Pnma", "property": "effective masses", "method": {"name": "r²SCAN without spin–orbit coupling or phonons, as the bare bands' conductivity masses, averaged over each edge's carriers at 300 K", "program": "The DFT code and BoltzTraP2 26.3.1", "known_error": "We have no test on magnets, whose masses depend strongly on the functional."}, "notes": ["A carrier's mass is the harmonic mean over directions.", "The distance to the next band is the least at one k-point, among the states within 0.1 eV of the edge.", "Spin–orbit coupling on its heavy atoms can change the masses markedly.", "The moments are held in their order, which a real crystal may have lost at 300 K. Another order, even of nearly the same energy, can halve or double a heavy mass.", "Coordinates of k are in the reciprocal axes of the conventional cell.", "The remaining notes are on the crystal's structure and ground state.", "The gap in r²SCAN is typically 20 to 30% too narrow, by our tests.", "r²SCAN can choose the wrong magnetic order, or give one to a crystal that really has none."], "caution": "The crystal's structure or ground state is in some doubt; see the notes after the results.", "values": {"electron_mass_mₑ": 0.44, "electron_masses_by_direction_mₑ": {"along b": 0.39, "along c": 0.45, "along a": 0.48}, "electron_density_of_states_mass_mₑ": 0.43, "effective_density_of_conduction_states_at_300_K_per_cm3": 7.1e+18, "conduction_bottom_at": "Γ", "distance_to_the_next_conduction_band_of_its_spin_eV": 0.48, "hole_mass_mₑ": 0.96, "hole_masses_by_direction_mₑ": {"along a": 0.75, "along b": 1.1, "along c": 1.1}, "hole_density_of_states_mass_mₑ": 2.0, "effective_density_of_valence_states_at_300_K_per_cm3": 6.9e+19, "valence_top_at": "near k = (0.42, 0, 0)", "distance_to_the_next_valence_band_of_its_spin_eV": 0.0}, "structure": {"cell": {"a": 7.345, "b": 3.92, "c": 15.244}, "sites": [["Gd", "4c", 0.1419, 0.25, 0.2038], ["Y", "4c", 0.2671, 0.25, 0.9572], ["S", "4c", 0.0113, 0.25, 0.3932], ["S", "4c", 0.1505, 0.25, 0.7822], ["S", "4c", 0.3756, 0.25, 0.5663]], "relaxed_in": "r²SCAN", "starting_structure": "a guess, made by putting other elements into another crystal's structure, and relaxing or resizing it with learned potentials"}, "ground_state": {"method": "r²SCAN", "program": "dft", "energy_above_hull_meV_per_atom": 5, "magnetic_order": "antiferromagnetic"}, "notes_on_the_results": {"notes": ["The remaining notes are on the crystal's structure and ground state.", "Only estimates put some other structures of this formula higher, so one may still be lower. They rest partly on a stored DFT result in the DFT code's r²SCAN+rVV10, shifted by a fit to the scale of the DFT code's r²SCAN, and partly on a structure that a learned potential relaxed, and DFT didn't."]}, "run_times": {"this_property": ["r²SCAN single point with band energies, 7 runs (20 atoms, 100 k-points, spin-polarised): from 14 s (bands at 1 k-point) to 2.6 min (bands at 254 k-points) on 16 vCPUs, summing to 9.3 min.", "BoltzTraP2, band interpolation and Boltzmann transport (20 atoms, 12 bands, 594 irreducible k-points): 11 s on 4 vCPUs (Intel Xeon).", "Together these used 2.5 vCPU-hours."]}}